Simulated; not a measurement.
{"formula": "CaLaAu2", "space_group": "P2_1/m", "property": "orbital make-up of the electronic states", "method": {"name": "r²SCAN, with Löwdin's projections of the states", "program": "our DFT code", "known_error": "In our tests on 61 crystals, our DFT code and VASP agreed within 0.05 eV on a centre and 1 point on a share nine times in ten, but another choice of orbitals often changes a share by 10 to 60% of itself, and typically moves a centre by 0.1 eV, or by 0.3 for an early metal's d and 0.7 for a metal's p."}, "notes": ["Our DFT code projects the states on free atoms' orbitals, made orthogonal by Löwdin's method, and our own script averages over energy, so counts and shares are approximate.", "A shell's centre is the mean energy of the middle 80% of its filled states, over all its element's atoms, and its marks are the means around their 10% and 90% points. Its count includes its share of the bonds, so a formally empty shell has one too.", "Energies are from the Fermi level, and states are counted down to −12 eV, or −17 for La 5d. A shell may have gaps between its marks, so its centre is a mean and needn't be a level. Weight in a distant band can pull a mark far out, and the centre too.", "Densities of states are of both spins, and are converged to about 5%, except beside narrow peaks and in dips. Those at the Fermi level are averaged over about 0.1 eV, so beside a steep edge they take in its tail.", "The rest of the states lies in shells that aren't named, such as most elements' outer s, or in no orbital, as between the atoms. Most metals' empty p shells aren't projected on, so their neighbours' counts and shares take in part of that weight.", "The empty d shell of Ca is projected on for the shares, and not for the counts.", "The d shells of Ca and La are wide enough to take in part of the neighbours' states, so their weight in the filled states and at the Fermi level can be too high.", "The f shell of La is empty in the free atom, so its count is mixed in from other states, and its weight in the filled states and at the Fermi level depends much on the projection.", "These states are calculated without spin–orbit coupling, which would split Au 5d."], "caution": "The crystal's structure or ground state is in some doubt; see the notes after the results.", "structure": {"cell": {"a": 5.847, "b": 4.781, "c": 7.568, "beta": 90.87}, "sites": [["Ca", "2e", 0.1432, 0.25, 0.184], ["La", "2e", 0.354, 0.25, 0.6882], ["Au", "2e", 0.6472, 0.25, 0.0389], ["Au", "2e", 0.8491, 0.25, 0.537]], "relaxed_in": "r²SCAN", "starting_structure": "a guess, made by putting other elements into another crystal's structure, and relaxing or resizing it with learned potentials"}, "values": {"filled_shells": {"La 5d": {"electrons_per_atom": 2.5, "centre_eV": -2.27, "lower_mark_eV": -5.6, "upper_mark_eV": -0.2}, "La 4f": {"electrons_per_atom": 0.2, "centre_eV": -2.58, "lower_mark_eV": -5.4, "upper_mark_eV": -0.1}, "Au 5d": {"electrons_per_atom": 9.7, "centre_eV": -4.92, "lower_mark_eV": -5.7, "upper_mark_eV": -4.1}}, "states_at_the_fermi_level_per_eV_per_atom": 0.71, "mean_states_per_eV_per_atom_in_ranges_from_the_fermi_level": {"−1.5 to 0 eV": 0.48, "−0.3 to 0 eV": 0.62, "0 to 0.3 eV": 0.7, "0 to 1.5 eV": 0.82}, "shares_at_the_fermi_level_percent": {"La 5d": 46, "Ca 3d": 16, "La 4f": 5, "Au 5d": 3, "the rest": 30}, "states_at_the_fermi_level_per_eV_per_atom_of_its_element": {"Ca 3d": 0.44, "La 5d": 1.31, "La 4f": 0.13, "Au 5d": 0.049}}, "ground_state": {"method": "r²SCAN", "program": "our DFT code", "energy_above_hull_meV_per_atom": 0, "magnetic_order": "none"}, "notes_on_the_results": {"notes": ["Within 1.5 eV of the Fermi level the density of states, per eV and atom and averaged over about 0.1 eV, is highest (1.34) at the upper end of that range. Within 1.5 eV of the Fermi level it is lowest (0.27) at the lower end of that range.", "The remaining notes are on the crystal's structure and ground state.", "Learned potentials relaxed some other structures of this formula and put them higher, and DFT didn't calculate them, so one may still be lower."]}, "run_times": {"this_property": ["Our DFT code, r²SCAN single point with density of states, 2 runs (8 atoms, 240 k-points, 1,386-point k-mesh for the density of states): 28 to 61 s each on 16 vCPUs.", "Of these, the runs added for the analysis of the shells (methods run: r²SCAN) used 16 vCPU-minutes.", "Of these, the runs added for the analysis of the Fermi level (methods run: r²SCAN) used 7.5 vCPU-minutes.", "A calculation may also rest on runs that weren't added for it."]}}